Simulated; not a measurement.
{"series": "Adsorption of AlCl3 on amorphous Al₂O₃", "what_changes": "how the surface is ended", "about": "These values are gathered from the members' own records, and the series may have further members that aren't given here. A pair of members is compared in the methods that have both. The methods disagree on it if two put it in opposite orders, each by more than any stated margin, and it's otherwise too close to tell if one is within that margin. Signs are counted likewise. A percentage is null where the mean size is within the margin. Agreement between methods doesn't show that they're right.", "quantities": [{"quantity": "adsorption energy, in eV", "methods_and_checks": ["Plane-wave PAW DFT, with one adsorbate in a periodic slab's cell. A learned potential proposed the poses, r²SCAN+rVV10 relaxed the best, and the other functionals took its lowest structure, which they relaxed again on metals and left as it was elsewhere, so another form may be lower in them. Each value is for the lowest structure found in which the adsorbate stays whole, counted from the clean slab and the free adsorbate, and is negative for binding. A member that reacted in every start, or in effect in its lowest structure, is missing. Reactions weren't searched for and no barrier was calculated, so a member with no remark on a lower product may be only metastable too. Members can also differ in their cell, as each one's coverage shows, and unlike surfaces in their slab's thickness and in how fully they're ended."], "members": [{"member": "bare amorphous Al₂O₃", "note": "0.9 per nm²; Al bonded to the surface's O at 1.82 Å, with 1 Al–Cl bond much stretched, with 2 Al–O bonds of the slab opened; counted from the monomer, though its vapour can be largely dimers; its class is unchecked against measurements; its own record has a doubt. ", "r²SCAN+rVV10": -3.54, "rev-vdW-DF2": -3.3, "RPBE-D3": -3.15, "HSE06-D3": -3.62, "ωB97M-V": -3.52}, {"member": "amorphous Al₂O₃ with 7.2 F per nm²", "note": "0.9 per nm²; Al bonded to the surface's O at 1.78 Å, with 1 Al–O and 1 Al–F bonds of the slab opened, reaching below the outermost atoms; counted from a metastable form of the clean slab; counted from the monomer, though its vapour can be largely dimers; its class is unchecked against measurements", "r²SCAN+rVV10": -2.58, "rev-vdW-DF2": -2.26, "RPBE-D3": -2.06, "HSE06-D3": -2.56, "ωB97M-V": -2.57}, {"member": "amorphous Al₂O₃ with 7.2 OH per nm²", "note": "0.9 per nm²; Al bonded to the surface's O at 1.80 Å, hydrogen-bonded, with 1 O–H bond of the slab opened, reaching below the outermost atoms; counted from a metastable form of the clean slab; counted from the monomer, though its vapour can be largely dimers; its class is unchecked against measurements", "r²SCAN+rVV10": -2.77, "rev-vdW-DF2": -2.41, "RPBE-D3": -2.32, "HSE06-D3": -2.86, "ωB97M-V": -2.8}], "agreement": {"margin": 0.05, "all methods": {"on_each_member's_sign": {"agree": 3, "disagree": 0}, "on_each_pair's_order": {"agree": 3, "disagree": 0}}, "rev-vdW-DF2 against r²SCAN+rVV10": {"on_each_member's_sign": {"agree": 3, "disagree": 0}, "on_each_pair's_order": {"agree": 3, "disagree": 0}, "mean_difference": 0.307, "mean_absolute_difference_as_percent_of_the_mean_size": 10.3, "mean_absolute_difference_in_changes_between_members_as_percent_of_their_mean_size": 12.5}, "RPBE-D3 against r²SCAN+rVV10": {"on_each_member's_sign": {"agree": 3, "disagree": 0}, "on_each_pair's_order": {"agree": 3, "disagree": 0}, "mean_difference": 0.453, "mean_absolute_difference_as_percent_of_the_mean_size": 15.3, "mean_absolute_difference_in_changes_between_members_as_percent_of_their_mean_size": 13.5}, "HSE06-D3 against r²SCAN+rVV10": {"on_each_member's_sign": {"agree": 3, "disagree": 0}, "on_each_pair's_order": {"agree": 3, "disagree": 0}, "mean_difference": -0.05, "mean_absolute_difference_as_percent_of_the_mean_size": 2.1, "mean_absolute_difference_in_changes_between_members_as_percent_of_their_mean_size": 11.5}, "ωB97M-V against r²SCAN+rVV10": {"on_each_member's_sign": {"agree": 3, "disagree": 0}, "on_each_pair's_order": {"agree": 3, "disagree": 0}, "mean_difference": 0.0, "mean_absolute_difference_as_percent_of_the_mean_size": 0.7, "mean_absolute_difference_in_changes_between_members_as_percent_of_their_mean_size": 5.2}}}]}